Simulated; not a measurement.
{"formula": "BaAl2P2", "space_group": "P2_1/c", "property": "lattice thermal conductivity", "of": {"temperature_K": 600}, "method": {"name": "the phonons' Boltzmann equation with three-phonon, four-phonon and isotope scattering, and wave-like tunnelling between branches, on forces from r²SCAN", "program": "The DFT code, phono3py 4.13 and FourPhonon 1.3, with our own scripts for the force constants", "known_error": "In our test of r²SCAN near 300 K on 44 crystals that are bonded in three dimensions, it lay typically 13% above single crystals' measured values and 50% above polycrystals', and one in ten was off by a factor of 2."}, "notes": ["The crystal is taken as perfectly ordered, and any mixing of its elements on one kind of site, as in a solid solution, would usually lower the conductivity, and greatly if their masses differ widely.", "The conductivity is a mean over directions, for the perfect lattice as it is at 0 K, whether or not that survives to this temperature.", "The force constants were fitted to the forces in 70 randomly displaced supercells, with Born charges found by perturbation theory with r²SCAN.", "The strongest bonds set the cubic forces' share, which says little of a loosely held atom.", "The carriers' medians are weighted by the heat that each mode carries, and that of the free path needn't be the product of the other two. These medians follow whichever modes still carry the heat, so more scattering can raise them.", "Branches are counted from the lowest at each wavevector.", "The phonons' mesh has 343 wavevectors, and a listed mode's share of the heat is that of all its equivalent wavevectors together. The modes nearest Γ also stand for the longer waves that the mesh misses, so their shares, and those of the lowest frequencies, depend on the mesh.", "Tunnelling between branches is in the conductivity, and is left out of the shares of the heat and of the medians.", "Wavevectors q are in the reciprocal axes of the conventional cell.", "The remaining notes are on the crystal's structure and ground state.", "The gap in r²SCAN is typically 20 to 30% too narrow, by our tests."], "caution": "The crystal's structure or ground state is in some doubt; see the notes after the results.", "values": {"conductivity_W_per_m_K": 1.7, "conductivity_by_axis_W_per_m_K": {"a": 1.5, "b": 1.7, "c": 1.9}, "principal_conductivities_W_per_m_K": [1.4, 1.7, 1.9], "isotopically_pure_conductivity_W_per_m_K": 1.7, "conductivity_in_100_nm_grains_W_per_m_K": 1.2, "conductivity_by_axis_within_one_100_nm_grain_W_per_m_K": {"a": 0.98, "b": 1.3, "c": 1.4}, "frequency_below_which_heat_is_carried_in_100_nm_grains_cm-1": {"50%": 44, "90%": 178}, "percent_of_heat_by_the_lowest_three_branches_in_100_nm_grains": 69, "lattice_thermal_diffusivity_mm2_per_s": 1.0, "isochoric_heat_capacity_MJ_per_m3_K": 1.65, "heat_carriers": {"median_free_path_nm": 44, "median_speed_km_per_s": 2.6, "median_lifetime_ps": 12, "percent_of_heat_capacity_that_carries_half_the_heat": 0.4}, "frequency_below_which_heat_is_carried_cm-1": {"50%": 37, "90%": 154}, "percent_of_heat_by_frequency_cm-1": {"0 to 25": 20, "25 to 50": 52, "50 to 75": 10, "75 to 100": 3, "100 to 125": 3, "125 to 150": 1, "150 to 175": 3, "175 to 200": 2, "200 to 225": 2, "over 225": 4}, "percent_of_heat_by_branch": {"1": 29, "2": 26, "3": 24, "4": 1, "5": 1, "6": 0, "7 to 60": 19}, "modes_that_carry_the_most_heat": [{"branch": 3, "at": "q = (1/7, 0, 0)", "equivalent_wavevectors": 2, "frequency_cm-1": 33, "speed_km_per_s": 4.5, "lifetime_ps": 38, "percent_of_heat": 5.3}, {"branch": 3, "at": "q = (0, 0, 1/7)", "equivalent_wavevectors": 2, "frequency_cm-1": 34, "speed_km_per_s": 4.5, "lifetime_ps": 28, "percent_of_heat": 4.0}, {"branch": 3, "at": "q = (0, 1/7, 0)", "equivalent_wavevectors": 2, "frequency_cm-1": 23, "speed_km_per_s": 4.6, "lifetime_ps": 39, "percent_of_heat": 3.6}, {"branch": 3, "at": "q = (1/7, 1/7, 0)", "equivalent_wavevectors": 4, "frequency_cm-1": 42, "speed_km_per_s": 4.5, "lifetime_ps": 12, "percent_of_heat": 2.6}, {"branch": 1, "at": "q = (1/7, 1/7, 0)", "equivalent_wavevectors": 4, "frequency_cm-1": 22, "speed_km_per_s": 2.5, "lifetime_ps": 38, "percent_of_heat": 2.5}, {"branch": 2, "at": "q = (1/7, 0, −1/7)", "equivalent_wavevectors": 2, "frequency_cm-1": 22, "speed_km_per_s": 2.8, "lifetime_ps": 46, "percent_of_heat": 2.4}, {"branch": 2, "at": "q = (0, 1/7, 1/7)", "equivalent_wavevectors": 4, "frequency_cm-1": 28, "speed_km_per_s": 3.5, "lifetime_ps": 17, "percent_of_heat": 2.3}, {"branch": 2, "at": "q = (1/7, 1/7, 0)", "equivalent_wavevectors": 4, "frequency_cm-1": 28, "speed_km_per_s": 3.6, "lifetime_ps": 16, "percent_of_heat": 2.2}], "heat_capacity_weighted_anharmonic_linewidth_percent_of_frequency": 2.9, "cubic_forces_at_classical_thermal_displacements_percent_of_harmonic": 27, "four_phonon_percent_of_heat_carrying_phonons_scattering": 8, "tunnelling_percent_of_conductivity": 13}, "structure": {"cell": {"a": 7.476, "b": 9.712, "c": 7.412, "beta": 115.18}, "sites": [["Ba", "4e", 0.0818, 0.0985, 0.2741], ["Al", "4e", 0.4373, 0.7131, 0.8788], ["Al", "4e", 0.4428, 0.0057, 0.769], ["P", "4e", 0.2388, 0.6797, 0.0613], ["P", "4e", 0.298, 0.1179, 0.9655]], "relaxed_in": "r²SCAN", "starting_structure": "a guess, made by putting other elements into another crystal's structure, and relaxing or resizing it with learned potentials"}, "ground_state": {"method": "r²SCAN", "program": "dft", "energy_above_hull_meV_per_atom": 19, "magnetic_order": "none"}, "notes_on_the_results": {"notes": ["The direction of the lowest principal value lies 5° from the normal to b and c.", "The conductivity would be 8% higher without four-phonon scattering, and unchanged in the relaxation-time approximation.", "Our own correction for the longest sound waves, which phono3py's mesh samples poorly, gives 16% of the conductivity.", "The grains' walls are taken to scatter every phonon. The conductivity in grains includes 0.21 W/(m K) of tunnelling, which was calculated again with the walls' scattering added to the modes' widths. The values by axis within one grain include tunnelling.", "Tunnelling isn't calculated again for the mean values without four-phonon scattering and with one isotope of each element, but is held at 0.21 W/(m K).", "By the fitted force constants, the lowest optical mode at Γ is 58 cm⁻¹, with 87% of its kinetic energy on Ba; and the lowest mode of the waves that double the cell, at q = (0, 1/2, 0), is 44 cm⁻¹, with 69% of its kinetic energy on Ba, 17% on P and 14% on Al. A mode can be low because its atoms are heavy, so these shares needn't show which atom is held most loosely.", "A separate calculation of its harmonic spectrum, by frozen waves, found no imaginary mode at its own wavevectors.", "The remaining notes are on the crystal's structure and ground state.", "Learned potentials relaxed some other structures of this formula and put them higher, and DFT didn't calculate them, so one may still be lower."]}, "run_times": {"this_property": ["Drawing of randomly displaced supercells: 1 s on 4 vCPUs (Intel Xeon).", "r²SCAN single point, 74 runs: from 6 s (60 atoms, 4 k-points) to 26 s (100 atoms, 2×2×2 k-mesh) on 16 vCPUs (AMD EPYC), summing to 17 min.", "r²SCAN DFPT permittivity and Born charges with their ground state (20 atoms, 48 k-points, further k-points of its own for the field's response): 56 s on 16 vCPUs (AMD EPYC).", "phono3py and FourPhonon, phonon Boltzmann transport with three-phonon scattering and randomly sampled four-phonon processes, after a fit of force constants to given forces (20 atoms, 343 three-phonon q-points): 5.0 min on 16 vCPUs (AMD EPYC).", "Together these used 6.0 vCPU-hours."]}}